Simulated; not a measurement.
{"material": "R-3m Pt₂Te₃(0001) on Fd-3m Si(111)", "family": "metals on semiconductors and insulators", "design": {"substrate": "Si", "film": "Pt2Te3", "fit": 1}, "method": "One abrupt interface between two stoichiometric slabs in vacuum, at 0 K, with the film strained to the substrate. Indices are on the axes of each space group's standard setting. Each crystal was relaxed beforehand in r²SCAN+rVV10 in VASP. The learned potential PET-MAD ranked its faces and endings, and with D3 chose the arrangement, and but for magnetic metals and some other magnets set the film's thinning and inner displacements and each slab's far face, which DFT holds as they are. r²SCAN+rVV10 in our DFT code (PAW, 480 eV, dipole correction) relaxed up to 6 Å on each side of the interface, and the same atoms of each slab alone, for up to three pairs of endings. The values are those of the pair with the highest work of separation less the cost of its two cuts, which is the potential's less what the bare slabs gain in DFT. A bare slab of diamond, Si, Ge or SiC is then run again, as a single point, from parallel spins on its atoms that lack a fourth neighbour. If that lowers it by over 0.02 J/m², the joined cell is run from the same start. A cell that spin lowers by over 0.005 J/m², and leaves with a force of over 0.3 eV/Å, is relaxed again with it, and each cell's lowest state counts. That is done for the first pair of endings, and for any other that trails it by less than the first's bare slabs gain plus 0.15 J/m², and their ranking then counts each joined cell's gain too. Band edges are those of the unstrained bulk crystals in HSE06, plus any spin–orbit shift, lined up by the atoms' potentials in each slab's middle, and followed to the interface along any field there.", "check_against_measurements": {"summary": "The barriers were compared with published measurements on 249 pairs, whatever face was measured and with a pair's two barriers related by its measured gap, and were 0.45 eV off for electrons and 0.53 for holes (root mean square), with the largest misses on wide gaps. Their differences between two substrates under one metal beat predicting none, though for electrons only narrowly without the gaps of over 5 eV, but those between two metals on one substrate didn't: they were 0.44 eV off against 0.38, though 70% of those measured at 0.2 eV or more had the right sign. The works were compared with those of 62 pairs, mostly from liquid drops on ceramics or glass and then raised by 28% (the median by which the solid metals' calculated surface energies exceed their liquids' measured surface tensions), and were 0.76 J/m² too high on average, most of all on nitrides, SiC and diamond, and their differences were worse than predicting none (1.04 against 0.54 J/m²). The dipole is unchecked. Where two metals' barriers were calculated to differ by 0.65 eV or more, the measured difference was typically a third of that, so a ranking of metals is the calculation's, and may not hold in real contacts. The 25 electron barriers that were calculated at 0.6 eV or less, with 1.5 eV or more for holes, were 0.5 eV too low on average. About a fifth of the library was added after this comparison: most of its magnets, ordered alloys and semimetals, every crystal of over 24 atoms, and those with Pr, Nd or a noble gas. Eleven electron barriers with those metals, seven of them Cr's, were then 0.77 eV off, or 0.43 without Cr on BN, which was 2.2 eV too low. Three more were stopped unfinished.", "properties": {"electron barrier": {"bar": "missed, with an error in a change of substrate of 0.63 eV, against a bar of 0.40 and 1.31 for predicting no change", "least_change_taken_as_resolved": "0.65 eV"}, "hole barrier": {"bar": "missed, with an error in a change of substrate of 0.80 eV, against a bar of 0.40 and 1.71 for predicting no change", "least_change_taken_as_resolved": "0.8 eV"}}, "failed": {"a barrier's change between two metals on one substrate": "an error of 0.44 eV, against a bar of 0.40 and 0.38 for predicting no change", "work of separation": "an error in a change of 1.04 J/m², against a bar of 0.45 and 0.54 for predicting no change"}}, "known_limit": "Against measurements of liquid metals on crystals with a gap, this method's works of separation did worse than predicting no change. They are those of ideal, clean faces, and can be many times the measured ones, above all on diamond, SiC and nitrides. Our DFT code often warns that a k-mesh, which is shifted off Γ, lacks the crystal's symmetry. For 107 bulk crystals with that warning, the HSE06 gaps were within 0.1 eV of VASP's. Its effect on the slabs is untested.", "warnings": ["Nothing tests how far the two crystals would react in time, or whether this interface could be grown. Other faces, endings or oxygen contents can give very different values."], "caution": "Some of these results are doubtful; see the notes after them.", "substrate": {"formula": "Si", "space_group": "Fd-3m", "lattice_lengths_A": [5.431, 5.431, 5.431], "face": "(111)", "cells_in_the_ending": 1, "outer_planes_before_relaxing": "Si, Si at 0.8 Å", "hse06_gap_eV": 1.12, "r2scan_rvv10_gap_without_spin_orbit_coupling_eV": 0.72, "spin_orbit_coupling_included": false, "bare_ionisation_energy_eV": 5.18, "bare_electron_affinity_eV": 4.06}, "film": {"formula": "Pt2Te3", "space_group": "R-3m", "lattice_lengths_A": [4.014, 4.014, 51.778], "face": "(0001)", "cells_in_the_ending": 1, "outer_planes_before_relaxing": "Te, Pt at 1.4 Å, Te at 2.7 Å", "on_the_relaxed_bare_face": "each element's outermost atom lies at a depth of 0.0 Å for Te and 1.5 Å for Pt", "note": "The lattice lengths are the unstrained crystal's, and the bare levels the strained film's.", "bare_work_function_eV": 4.57}, "fit": "1 cell of Pt₂Te₃(0001) on 1 of Si(111), with [11-20] along [10-1], in 12.8 Å² and 27 atoms; the film is strained by −4.3% and −4.3% in the plane and +7.0% along its normal", "values": {"electron_barrier_eV": 0.53, "hole_barrier_eV": 0.59, "work_of_separation_J_per_m2": 1.15, "shortest_distance_across_A": 2.73, "interface_dipole_eV": -0.02}, "standard_errors": {}, "definitions": {"electron_barrier_eV": "The substrate's conduction edge less the Fermi level.", "hole_barrier_eV": "The Fermi level less the substrate's valence edge.", "work_of_separation_J_per_m2": "The energy to part the interface into two relaxed slabs, with the film still strained.", "shortest_distance_across_A": "The shortest distance between an atom of the substrate and one of the film.", "interface_dipole_eV": "How far joining raises the film's levels against the substrate's, from where a common vacuum level puts them."}, "search": ["the learned potential PET-MAD, with D3's dispersion, relaxed 32 placings, and has a work of separation of 1.22 J/m² for this one", "Si ends, before relaxing and in one cell of its face, in Si, Si at 0.8 Å", "Pt₂Te₃ ends, before relaxing and in one cell of its face, in Te, Pt at 1.4 Å, Te at 2.7 Å", "the far face of Si, away from the interface, is capped with hydrogen, which the count of atoms includes"], "other_endings": [], "bonding": "shortest distance across 2.73 Å (Te–Si, the film's atom first); contacts within 1.17 times their covalent radii and 0.7 Å of both atoms' shortest: Te–Si 7.8 per nm² at 2.73 Å", "structure": {"cell_A": [[3.84, 0.0, 0.0], [-1.92, 3.326, 0.0], [0.0, 0.0, 56.0]], "symbols": "Si Si Si Si Si Si Si Si Si Si Si Si Si Si Si Si H Te Pt Te Te Pt Pt Te Te Pt Te", "substrate_atoms": 17, "positions_from_the_learned_potential_A": [[0.01, 0.0, 8.31], [1.93, 1.11, 9.07], [1.93, 1.11, 11.42], [0.01, 2.22, 12.2], [-0.0, 2.22, 14.55], [0.0, 0.0, 15.33], [0.0, 0.0, 17.68], [1.92, 1.11, 18.46], [1.92, 1.11, 20.82], [0.0, 2.22, 21.6], [0.0, 2.22, 23.95], [0.0, 0.0, 24.74], [3.83, 0.0, 27.09], [1.91, 1.11, 27.87], [1.91, 1.16, 30.22], [-0.01, 2.25, 31.02], [0.01, 0.01, 6.82], [-0.01, 0.94, 49.18], [-0.01, 3.16, 47.67], [1.91, 2.05, 46.2], [-0.0, 0.95, 43.38], [-0.0, 3.17, 42.05], [1.92, 2.06, 40.51], [-0.0, 0.95, 39.18], [-0.01, 3.08, 36.44], [1.91, 2.05, 34.95], [-0.01, 1.06, 33.41]], "relaxed_positions_A": [[0.01, 0.0, 8.31], [1.93, 1.11, 9.07], [1.93, 1.11, 11.42], [0.01, 2.22, 12.2], [0.0, 2.22, 14.55], [0.0, 0.0, 15.33], [0.0, 0.0, 17.68], [1.92, 1.11, 18.46], [1.92, 1.11, 20.82], [0.0, 2.22, 21.6], [0.0, 2.22, 23.95], [0.0, 0.0, 24.74], [3.84, 0.01, 27.09], [1.92, 1.12, 27.88], [1.92, 1.19, 30.23], [-0.0, 2.29, 31.02], [0.01, 0.01, 6.82], [-0.03, 0.87, 49.21], [-0.03, 3.08, 47.7], [1.89, 1.97, 46.23], [-0.02, 0.87, 43.4], [-0.02, 3.09, 42.08], [1.9, 1.98, 40.54], [-0.02, 0.87, 39.21], [0.0, 3.06, 36.41], [1.92, 1.99, 34.94], [-0.0, 0.98, 33.42]], "largest_force_eV_per_A": 0.011}, "spins_of_the_dangling_bonds": ["from a start with parallel spins, and in our DFT code's spheres, the one atom with a dangling bond on Si's joining face keeps 0.25 µB when it's bare, and next to none in the joined cell", "spin on the dangling bonds of its joining face lowers Si's bare slab by 0.20 J/m², once it's relaxed again", "starting the dangling bonds with spin lowers the joined cell by next to nothing"], "notes_on_the_results": {"warnings": ["Alone, the slab of Si isn't fully reconstructed, and only its spins keep states out of the depths of its gap. Its bare levels, the dipole and the work may therefore be far from a real surface's, and so may the line-up where the crystals hardly bond.", "The dangling bonds' spins were started only in the collinear ways that the method names, on structures that were found without them. r²SCAN often favours magnetism too much, and the real face may have none."]}, "run_times": ["structure search with the learned potential PET-MAD and D3 (27 atoms): 70 s on 16 vCPUs (Intel Xeon).", "r²SCAN+rVV10 potentials and edges of a bulk crystal in our DFT code (2 atoms): 5 s on 16 vCPUs (Intel Xeon).", "HSE06 band edges of a bulk crystal in our DFT code (2 atoms): 6 s on 16 vCPUs (Intel Xeon).", "r²SCAN+rVV10 relaxation of a slab in our DFT code, 3 runs (10 to 27 atoms): 24 to 93 s each on 16 vCPUs (AMD EPYC, Intel Xeon).", "r²SCAN+rVV10 single point of a slab in our DFT code, 3 runs (10 to 27 atoms): 13 to 104 s each on 16 vCPUs (AMD EPYC, Intel Xeon).", "r²SCAN+rVV10 single point of a slab, from further starts of its spins, in our DFT code, 3 runs (17 to 27 atoms): 26 to 262 s each on 16 vCPUs (Intel Xeon).", "r²SCAN+rVV10 relaxation of a slab, from further starts of its spins, in our DFT code (17 atoms): 58 s on 16 vCPUs (AMD EPYC).", "HSE06 band edges of Si, at listed points and over the zone, in our DFT code (2 atoms): 7 s on 16 vCPUs (AMD EPYC)."]}